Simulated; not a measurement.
{"material": "R-3m GeSb₂Te₄(0001) on R-3 MgTiO₃(0001)", "family": "junctions of semiconductors and insulators", "design": {"substrate": "MgTiO3", "film": "GeSb2Te4", "fit": 1}, "method": "One abrupt interface between two stoichiometric slabs in vacuum, at 0 K, with the film strained to the substrate. Indices are on the axes of each space group's standard setting. Each crystal was relaxed beforehand in r²SCAN+rVV10 in VASP. The learned potential PET-MAD ranked its faces and endings, and with D3 chose the arrangement, and but for magnetic metals and some other magnets set the film's thinning and inner displacements and each slab's far face, which DFT holds as they are. r²SCAN+rVV10 in our DFT code (PAW, 480 eV, dipole correction) relaxed up to 6 Å on each side of the interface, and the same atoms of each slab alone, for up to three pairs of endings. The values are those of the pair with the highest work of separation less the cost of its two cuts, which is the potential's less what the bare slabs gain in DFT. Band edges are those of the unstrained bulk crystals in HSE06, plus any spin–orbit shift, lined up by the atoms' potentials in each slab's middle, and followed to the interface along any field there. The spin–orbit shifts of GeSb₂Te₄ are HSE06's own, on that build. They're how far the whole zone's edges move, against the mean potential, when the coupling is turned on.", "check_against_measurements": {"summary": "The valence offsets were compared with published measurements on 103 pairs, whatever face was measured, and the conduction offsets on 40, many of them derived from measured gaps. They were 0.91 and 0.93 eV off (root mean square). Half of the valence offsets were within 0.38 eV, but 19 missed by over 1 eV, and the worst by 3.9 eV. Sorted afterwards, those with a face that is said to be made neutral by a partly filled plane, or with a warning of a field, did no better than predicting no change, and those with a gap of over 6 eV were about 1.2 eV off. The work and the dipole are unchecked. About a fifth of the library was added after this comparison: most of its magnets, ordered alloys and semimetals, every crystal of over 24 atoms, and those with Pr, Nd or a noble gas.", "properties": {"valence offset": {"bar": "missed, with a mean error in a change of 0.92 eV, against a bar of 0.35 and 1.76 for predicting no change", "least_change_taken_as_resolved": "0.95 eV"}, "conduction offset": {"bar": "missed, with a mean error in a change of 0.70 eV, against a bar of 0.35 and 1.42 for predicting no change", "least_change_taken_as_resolved": "0.95 eV"}}}, "known_limit": "Our DFT code often warns that a k-mesh, which is shifted off Γ, lacks the crystal's symmetry. For 107 bulk crystals with that warning, the HSE06 gaps were within 0.1 eV of VASP's. Its effect on the slabs is untested.", "warnings": ["GeSb₂Te₄ is a small ordered cell, which stands for a crystal whose mixed atoms are usually disordered. Its gap and band edges may differ from a random one's by a few tenths of an eV.", "Nothing tests how far the two crystals would react in time, or whether this interface could be grown. Other faces, endings or oxygen contents can give very different values."], "caution": "Some of these results are doubtful; see the notes after them.", "substrate": {"formula": "MgTiO3", "space_group": "R-3", "lattice_lengths_A": [5.045, 5.045, 13.805], "face": "(0001)", "cells_in_the_ending": 1, "outer_planes_before_relaxing": "Mg, O₃ at 0.9 Å, Ti at 1.7 Å, Ti at 2.3 Å", "on_the_relaxed_bare_face": "each element's outermost atom lies at a depth of 0.0 Å for Mg, 0.3 Å for O and 1.1 Å for Ti", "hse06_gap_eV": 5.26, "r2scan_rvv10_gap_without_spin_orbit_coupling_eV": 4.02, "spin_orbit_coupling_included": false, "bare_ionisation_energy_eV": 6.83, "bare_electron_affinity_eV": 1.57}, "film": {"formula": "GeSb2Te4", "space_group": "R-3m", "lattice_lengths_A": [4.26, 4.26, 41.25], "face": "(0001)", "cells_in_the_ending": 1, "outer_planes_before_relaxing": "Te, Sb at 1.7 Å", "on_the_relaxed_bare_face": "each element's outermost atom lies at a depth of 0.0 Å for Te, 1.7 Å for Sb and 5.3 Å for Ge", "note": "The lattice lengths are the unstrained crystal's, and the bare levels the strained film's.", "hse06_gap_eV": 0.12, "r2scan_rvv10_gap_without_spin_orbit_coupling_eV": 0.31, "spin_orbit_coupling_included": true, "bare_ionisation_energy_eV": 4.72, "bare_electron_affinity_eV": 4.59}, "fit": "4 cells of GeSb₂Te₄(0001) on 3 of MgTiO₃(0001), with [2-1-10] along [10-10], in 66.1 Å² and 176 atoms; the film is strained by +2.6% and +2.6% in the plane and −3.0% along its normal", "values": {"valence_offset_eV": 1.9, "conduction_offset_eV": -3.23, "work_of_separation_J_per_m2": 0.37, "shortest_distance_across_A": 3.08, "interface_dipole_eV": -0.22, "alignment": "straddling (type I), with the lower conduction edge in GeSb₂Te₄ and the higher valence edge in GeSb₂Te₄"}, "standard_errors": {}, "definitions": {"valence_offset_eV": "The film's valence edge less the substrate's.", "conduction_offset_eV": "The film's conduction edge less the substrate's.", "work_of_separation_J_per_m2": "The energy to part the interface into two relaxed slabs, with the film still strained.", "shortest_distance_across_A": "The shortest distance between an atom of the substrate and one of the film.", "interface_dipole_eV": "How far joining raises the film's levels against the substrate's, from where a common vacuum level puts them."}, "search": ["the learned potential PET-MAD, with D3's dispersion, relaxed 32 placings, and has a work of separation of 0.48 J/m² for this one", "MgTiO₃ ends, before relaxing and in one cell of its face, in Mg, O₃ at 0.9 Å, Ti at 1.7 Å, Ti at 2.3 Å", "GeSb₂Te₄ ends, before relaxing and in one cell of its face, in Te, Sb at 1.7 Å"], "other_endings": [], "bonding": "shortest distance across 3.08 Å (Te–Mg, the film's atom first); contacts within 1.17 times their covalent radii and 0.7 Å of both atoms' shortest: Te–Mg 4.5 per nm² at 3.08–3.10 Å", "structure": {"cell_A": [[0.0, 8.738, 0.0], [-7.567, -4.369, 0.0], [0.0, 0.0, 57.6]], "symbols": "Mg O O O Ti Ti O O O Mg Mg O O O Ti Ti O O O Mg Mg O O O Ti Ti O O O Mg Mg O O O Ti Ti O O O Mg Mg O O O Ti Ti O O O Mg Mg O O O Ti Ti O O O Mg Mg O O O Ti Ti O O O Mg Mg O O O Ti Ti O O O Mg Mg O O O Ti Ti O O O Mg Mg O O O Ti Ti O O O Mg Mg O O O Ti Ti O O O Mg Mg O O O Ti Ti O O O Mg Te Sb Te Ge Te Sb Te Te Sb Te Ge Te Sb Te Te Sb Te Ge Te Sb Te Te Sb Te Ge Te Sb Te Te Sb Te Ge Te Sb Te Te Sb Te Ge Te Sb Te Te Sb Te Ge Te Sb Te Te Sb Te Ge Te Sb Te", "substrate_atoms": 120, "positions_from_the_learned_potential_A": [[-5.05, -0.0, 7.09], [-3.41, 2.73, 7.42], [-0.98, 1.59, 7.42], [-3.18, 0.05, 7.42], [-5.05, 2.91, 8.24], [-2.53, 1.46, 8.75], [-4.2, 1.59, 9.62], [-6.61, 2.84, 9.61], [-4.32, 4.31, 9.61], [-2.52, 4.37, 10.57], [-5.04, 2.91, 11.11], [-0.84, 1.29, 12.03], [-3.51, 0.08, 12.03], [-3.22, 2.99, 12.03], [-2.52, 1.46, 12.83], [-2.52, 4.37, 13.45], [-1.68, 0.17, 14.25], [-4.06, 1.37, 14.25], [-1.83, 2.83, 14.25], [-5.04, 2.91, 15.15], [-2.52, 1.46, 15.74], [-5.89, 4.2, 16.63], [-3.51, 3.0, 16.63], [-5.74, 1.54, 16.63], [-5.04, 0.0, 17.43], [-5.04, 2.91, 18.05], [-6.73, 3.08, 18.85], [-4.06, 4.28, 18.85], [-4.35, 1.37, 18.85], [-2.52, 1.46, 19.78], [-5.05, 0.0, 20.35], [-3.38, 2.76, 21.26], [-0.96, 1.55, 21.26], [-3.22, 0.07, 21.23], [-5.04, 2.91, 22.16], [-2.53, 1.45, 22.63], [-4.17, 1.6, 23.47], [-6.62, 2.81, 23.47], [-4.34, 4.32, 23.47], [-2.49, 4.36, 23.98], [-0.0, -0.0, 7.09], [-5.94, -1.64, 7.42], [-3.5, 5.96, 7.42], [-5.71, 4.42, 7.42], [-0.0, 2.91, 8.24], [-5.05, -2.91, 8.75], [-6.72, -2.78, 9.62], [-1.57, 2.84, 9.61], [-6.85, -0.06, 9.61], [-5.05, 0.0, 10.57], [-0.0, 2.91, 11.11], [-3.36, 5.66, 12.03], [-6.03, 4.45, 12.03], [-5.74, -1.37, 12.03], [-5.04, 5.82, 12.83], [-5.04, -0.0, 13.45], [-4.2, 4.53, 14.25], [-6.58, -3.0, 14.25], [-4.35, -1.54, 14.25], [-0.0, 2.91, 15.15], [-5.04, 5.82, 15.74], [-0.84, 4.2, 16.63], [-6.03, -1.37, 16.63], [-0.7, 1.54, 16.63], [-7.57, 4.37, 17.43], [-0.0, 2.91, 18.05], [-1.68, 3.08, 18.85], [-6.58, -0.08, 18.85], [-6.87, -2.99, 18.85], [-5.04, -2.91, 19.78], [-7.56, -4.36, 20.35], [-5.91, -1.61, 21.25], [-3.49, 5.91, 21.23], [-5.74, 4.43, 21.26], [-7.56, -1.45, 22.15], [-5.04, 5.82, 22.63], [-6.66, -2.74, 23.47], [-1.56, 2.77, 23.47], [-6.9, -0.03, 23.46], [-5.06, -0.02, 23.98], [-2.53, 4.37, 7.09], [-0.89, 7.1, 7.42], [-6.02, 1.59, 7.42], [-0.66, 4.42, 7.42], [-2.53, -1.46, 8.24], [-0.0, 5.82, 8.75], [-1.67, 5.96, 9.62], [-4.09, -1.53, 9.61], [-1.8, -0.06, 9.61], [-0.0, 0.0, 10.57], [-2.52, -1.46, 11.11], [-5.89, 1.29, 12.03], [-0.98, 4.45, 12.03], [-0.7, 7.36, 12.03], [-7.57, 1.46, 12.83], [-0.0, 8.74, 13.45], [-6.73, 0.17, 14.25], [-1.54, 5.74, 14.25], [-6.87, 2.83, 14.25], [-2.52, 7.28, 15.15], [-7.57, 1.46, 15.74], [-3.36, -0.17, 16.63], [-0.98, 7.37, 16.63], [-3.22, 5.91, 16.63], [-2.52, 4.37, 17.43], [-2.52, 7.28, 18.05], [-4.2, -1.29, 18.85], [-1.54, -0.08, 18.85], [-1.83, 5.74, 18.85], [-0.0, 5.83, 19.78], [-2.52, 4.37, 20.35], [-0.85, 7.13, 21.24], [-6.01, 1.55, 21.26], [-0.7, 4.43, 21.25], [-2.53, -1.45, 22.12], [-0.0, 5.84, 22.63], [-1.65, 5.99, 23.42], [-4.08, -1.56, 23.41], [-1.84, -0.05, 23.42], [-0.01, 0.03, 23.99], [-0.0, 2.95, 50.51], [-5.05, -1.42, 48.86], [-6.31, -3.6, 46.89], [-0.01, 2.95, 45.27], [-5.05, -1.42, 43.61], [-6.32, 0.76, 41.65], [-0.01, 2.95, 40.0], [-5.05, -1.43, 37.18], [-6.31, -3.61, 35.54], [-0.01, 2.94, 33.58], [-5.05, -1.42, 31.93], [-6.25, 0.76, 30.28], [-0.0, 2.95, 28.3], [-5.1, -1.34, 26.7], [-3.79, 5.13, 50.51], [-1.27, 5.13, 48.86], [-2.53, 2.95, 46.89], [-3.79, 5.13, 45.27], [-1.27, 5.13, 43.61], [-2.53, -1.42, 41.65], [-3.79, 5.13, 40.0], [-1.27, 5.13, 37.18], [-2.53, 2.94, 35.54], [-3.79, 5.13, 33.58], [-1.27, 5.13, 31.93], [-2.52, -1.42, 30.28], [-3.71, 5.03, 28.35], [-1.31, 5.05, 26.7], [-0.0, 7.32, 50.51], [-5.05, 2.95, 48.86], [-6.31, 0.76, 46.89], [-0.01, 7.32, 45.27], [-5.05, 2.95, 43.61], [-6.32, -3.6, 41.65], [-0.01, 7.32, 40.0], [-5.05, 2.94, 37.18], [-6.31, 0.76, 35.54], [-0.01, 7.31, 33.58], [-5.05, 2.95, 31.93], [-6.34, -3.66, 30.29], [-7.52, 3.06, 28.35], [-5.04, 2.94, 26.66], [-3.79, 0.76, 50.51], [-1.27, 0.77, 48.86], [-2.53, -1.42, 46.89], [-3.79, 0.76, 45.27], [-1.27, 0.76, 43.61], [-2.53, 2.95, 41.65], [-3.79, 0.76, 40.0], [-1.27, 0.76, 37.18], [-2.53, -1.43, 35.54], [-3.79, 0.76, 33.58], [-1.27, 0.76, 31.93], [-2.55, 3.0, 30.29], [-3.91, 0.75, 28.35], [-1.17, 0.76, 26.69]], "relaxed_positions_A": [[-5.05, -0.0, 7.09], [-3.41, 2.73, 7.42], [-0.98, 1.59, 7.42], [-3.18, 0.05, 7.42], [-5.05, 2.91, 8.24], [-2.53, 1.46, 8.75], [-4.2, 1.59, 9.62], [-6.61, 2.84, 9.61], [-4.32, 4.31, 9.61], [-2.52, 4.37, 10.57], [-5.04, 2.91, 11.11], [-0.84, 1.29, 12.03], [-3.51, 0.08, 12.03], [-3.22, 2.99, 12.03], [-2.52, 1.46, 12.83], [-2.52, 4.37, 13.45], [-1.68, 0.17, 14.25], [-4.06, 1.37, 14.25], [-1.83, 2.83, 14.25], [-5.04, 2.91, 15.15], [-2.52, 1.46, 15.74], [-5.89, 4.2, 16.63], [-3.51, 3.0, 16.63], [-5.74, 1.54, 16.63], [-5.04, 0.0, 17.43], [-5.04, 2.91, 18.05], [-6.73, 3.08, 18.85], [-4.06, 4.28, 18.85], [-4.35, 1.37, 18.85], [-2.52, 1.46, 19.76], [-5.05, 0.0, 20.32], [-3.38, 2.77, 21.28], [-0.96, 1.54, 21.27], [-3.24, 0.07, 21.25], [-5.04, 2.91, 22.16], [-2.53, 1.45, 22.63], [-4.16, 1.62, 23.48], [-6.61, 2.79, 23.48], [-4.37, 4.33, 23.48], [-2.5, 4.36, 23.85], [-0.0, -0.0, 7.09], [-5.94, -1.64, 7.42], [-3.5, 5.96, 7.42], [-5.71, 4.42, 7.42], [-0.0, 2.91, 8.24], [-5.05, -2.91, 8.75], [-6.72, -2.78, 9.62], [-1.57, 2.84, 9.61], [-6.85, -0.06, 9.61], [-5.05, 0.0, 10.57], [-0.0, 2.91, 11.11], [-3.36, 5.66, 12.03], [-6.03, 4.45, 12.03], [-5.74, -1.37, 12.03], [-5.04, 5.82, 12.83], [-5.04, 0.0, 13.45], [-4.2, 4.53, 14.25], [-6.58, -3.0, 14.25], [-4.35, -1.54, 14.25], [0.0, 2.91, 15.15], [-5.04, 5.82, 15.74], [-0.84, 4.2, 16.63], [-6.03, -1.37, 16.63], [-0.7, 1.54, 16.63], [-7.57, 4.37, 17.43], [0.0, 2.91, 18.05], [-1.68, 3.08, 18.85], [-6.58, -0.08, 18.85], [-6.87, -2.99, 18.85], [-5.04, -2.91, 19.76], [-7.56, -4.37, 20.33], [-5.9, -1.6, 21.27], [-3.49, 5.9, 21.25], [-5.76, 4.43, 21.28], [-7.57, -1.45, 22.15], [-5.04, 5.82, 22.63], [-6.66, -2.73, 23.48], [-1.55, 2.76, 23.48], [-6.92, -0.03, 23.48], [-5.06, -0.01, 23.85], [-2.53, 4.37, 7.09], [-0.89, 7.1, 7.42], [-6.02, 1.59, 7.42], [-0.66, 4.42, 7.42], [-2.53, -1.46, 8.24], [-0.0, 5.82, 8.75], [-1.67, 5.96, 9.62], [-4.09, -1.53, 9.61], [-1.8, -0.06, 9.61], [-0.0, 0.0, 10.57], [-2.52, -1.46, 11.11], [-5.89, 1.29, 12.03], [-0.98, 4.45, 12.03], [-0.7, 7.36, 12.03], [-7.57, 1.46, 12.83], [0.0, 8.74, 13.45], [-6.73, 0.17, 14.25], [-1.54, 5.74, 14.25], [-6.87, 2.83, 14.25], [-2.52, 7.28, 15.15], [-7.57, 1.46, 15.74], [-3.36, -0.17, 16.63], [-0.98, 7.37, 16.63], [-3.22, 5.91, 16.63], [-2.52, 4.37, 17.43], [-2.52, 7.28, 18.05], [-4.2, -1.29, 18.85], [-1.54, -0.08, 18.85], [-1.83, 5.74, 18.85], [-0.0, 5.83, 19.76], [-2.52, 4.37, 20.32], [-0.85, 7.14, 21.25], [-6.0, 1.54, 21.28], [-0.71, 4.43, 21.27], [-2.53, -1.46, 22.12], [-0.0, 5.84, 22.63], [-1.64, 6.0, 23.44], [-4.07, -1.58, 23.44], [-1.86, -0.06, 23.44], [-0.0, 0.02, 23.85], [0.0, 2.95, 50.46], [-5.05, -1.41, 48.81], [-6.31, -3.6, 46.84], [-0.0, 2.95, 45.21], [-5.04, -1.42, 43.56], [-6.31, 0.77, 41.6], [-0.0, 2.95, 39.95], [-5.05, -1.42, 37.13], [-6.31, -3.61, 35.48], [-0.0, 2.95, 33.53], [-5.05, -1.42, 31.87], [-6.27, 0.73, 30.23], [-0.01, 2.95, 28.2], [-5.09, -1.39, 26.62], [-3.78, 5.14, 50.46], [-1.26, 5.14, 48.81], [-2.52, 2.95, 46.84], [-3.79, 5.14, 45.21], [-1.26, 5.14, 43.56], [-2.53, -1.41, 41.6], [-3.78, 5.14, 39.95], [-1.26, 5.13, 37.13], [-2.53, 2.95, 35.48], [-3.78, 5.13, 33.53], [-1.27, 5.14, 31.87], [-2.54, -1.44, 30.22], [-3.7, 5.03, 28.28], [-1.3, 5.05, 26.61], [0.0, 7.32, 50.46], [-5.05, 2.96, 48.81], [-6.31, 0.77, 46.84], [-0.0, 7.32, 45.21], [-5.04, 2.95, 43.56], [-6.31, -3.6, 41.6], [-0.0, 7.32, 39.95], [-5.05, 2.95, 37.13], [-6.31, 0.76, 35.48], [-0.0, 7.32, 33.53], [-5.05, 2.95, 31.87], [-6.34, -3.66, 30.24], [-7.5, 3.09, 28.3], [-5.06, 2.93, 26.56], [-3.78, 0.77, 50.46], [-1.26, 0.77, 48.81], [-2.52, -1.42, 46.84], [-3.79, 0.77, 45.21], [-1.26, 0.77, 43.56], [-2.53, 2.95, 41.6], [-3.78, 0.77, 39.95], [-1.26, 0.76, 37.13], [-2.53, -1.42, 35.48], [-3.78, 0.76, 33.53], [-1.27, 0.77, 31.87], [-2.55, 2.97, 30.23], [-3.92, 0.76, 28.28], [-1.21, 0.75, 26.62]], "largest_force_eV_per_A": 0.058}, "notes_on_the_results": {"warnings": ["Spin–orbit coupling may close or invert GeSb₂Te₄'s gap, so its edges may be out by a few tenths of an eV.", "The comparison with measurements had no search of the whole zone, and took every spin–orbit shift from r²SCAN, so it doesn't test how the edges of GeSb₂Te₄ are found here."]}, "run_times": ["structure search with the learned potential PET-MAD and D3 (176 atoms): 346 s on 16 vCPUs (AMD EPYC).", "r²SCAN+rVV10 potentials and edges of a bulk crystal in our DFT code, 2 runs (7 to 10 atoms): 5 to 18 s each on 16 vCPUs (AMD EPYC, Intel Xeon).", "HSE06 band edges of a bulk crystal in our DFT code, 2 runs (7 to 10 atoms): 7 to 31 s each on 16 vCPUs (AMD EPYC).", "r²SCAN+rVV10 relaxation of a slab in our DFT code, 3 runs (56 to 176 atoms): 54 to 866 s each on 16 vCPUs (AMD EPYC, Intel Xeon).", "r²SCAN+rVV10 single point of a slab in our DFT code, 3 runs (56 to 176 atoms): 44 to 607 s each on 16 vCPUs (AMD EPYC).", "HSE06 band edges of MgTiO₃, at listed points and over the zone, in our DFT code (10 atoms): 13 s on 16 vCPUs (AMD EPYC).", "HSE06 band edges of GeSb₂Te₄, at listed points and over the zone, in our DFT code (7 atoms): 35 s on 16 vCPUs (Intel Xeon).", "HSE06 band edges of GeSb₂Te₄ over the zone, without and with spin–orbit coupling, each started from r²SCAN, in our DFT code (7 atoms): 131 s on 16 vCPUs (Intel Xeon)."]}